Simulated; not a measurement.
{"formula": "GdY3O6", "space_group": "C2", "property": "phonon spectrum", "method": {"name": "harmonic phonons by finite displacements in r²SCAN", "program": "The DFT code for the forces and phonopy 4.13 for the interpolation, with our own scripts for the force constants and sums", "known_error": "In our tests of r²SCAN on magnetic insulators, mostly with a U, the highest optical frequency at Γ, without any longitudinal shift, was typically 1% from the measured one and at worst 35% (17 crystals), and the entropy, which lacks the spins' part, up to 22% too low (4)."}, "notes": ["The force constants are from frozen waves at 6 distinct wavevectors, on a superlattice that is at least 18 Å across.", "The LO–TO splitting is from Born charges and ε∞ found by perturbation theory with PBEsol, on the crystal as relaxed in PBEsol, so the longitudinal modes and the highest frequency are less sure than the rest.", "The optical frequencies at Γ are without the shift of the longitudinal modes.", "The sums over the modes are given whether or not the crystal survives to each temperature, and leave out anharmonicity, thermal expansion and the spins' part.", "The forces are those of its calculated ferrimagnetic order at 0 K.", "An instability between the calculated wavevectors could be missed, as could a weak one to a uniform strain.", "The Debye temperature is that of a Debye spectrum with the same mean frequency, and can lie far from the usual one, which rests on the sound waves.", "The dispersion's lines are in the reciprocal axes of the conventional cell, and run from Γ up to the wave that doubles the primitive cell. A point with * is interpolated, which is least sure for the lowest branches, and can make a real mode imaginary. At ζ = 0 the longitudinal modes have their shift for that direction. Only the lowest and the highest modes are listed, and … stands for the rest.", "Wavevectors q are in the reciprocal axes of the conventional cell.", "The remaining notes are on the crystal's structure and ground state.", "The gap in r²SCAN is typically 20 to 30% too narrow, by our tests.", "r²SCAN can choose the wrong magnetic order, or give one to a crystal that really has none."], "caution": "The crystal's structure or ground state is in some doubt; see the notes after the results.", "values": {"has_imaginary_modes": false, "highest_frequency_cm-1": 604, "optical_frequencies_at_gamma_cm-1": [98, 104, 105, 107, 110, 116, 118, 118, 119, 121, 122, 128, 138, 138, 146, 151, 152, 155, 155, 156, 160, 161, 165, 173, 177, 178, 183, 186, 188, 190, 198, 214, 219, 219, 221, 224, 227, 228, 230, 234, 235, 236, 279, 281, 283, 285, 285, 285, 302, 305, 306, 311, 311, 311, 312, 314, 316, 316, 319, 320, 321, 321, 323, 337, 339, 340, 341, 342, 343, 345, 347, 352, 352, 354, 354, 367, 370, 370, 371, 372, 381, 385, 386, 387, 388, 400, 401, 402, 413, 425, 425, 425, 428, 443, 443, 446, 453, 454, 455, 469, 470, 472, 506, 520, 522, 523, 549, 551, 552, 557, 563, 565, 577, 580, 583, 585, 586], "highest_longitudinal_frequency_at_gamma_cm-1": 600, "frequencies_at_zone_boundary_cm-1": {"q = (0, 0, 1/2)": [62, 67, 74, 82, 93, 96, 104, 106, 107, 117, 119, 120, 127, 128, 131, 131, 137, 138, 141, 150, 150, 152, 153, 156, 158, 162, 165, 165, 173, 176, 184, 188, 196, 202, 209, 210, 217, 222, 233, 236, 240, 243, 249, 251, 257, 263, 266, 268, 282, 284, 293, 293, 296, 298, 299, 300, 303, 303, 312, 314, 316, 319, 320, 322, 330, 332, 337, 340, 342, 344, 347, 350, 350, 351, 359, 363, 364, 366, 369, 371, 377, 377, 380, 383, 385, 389, 391, 394, 398, 398, 405, 405, 425, 430, 441, 443, 447, 449, 452, 453, 461, 465, 468, 468, 516, 516, 527, 527, 541, 542, 556, 557, 564, 565, 569, 570, 589, 590, 595, 602], "q = (1/2, 1/2, 0)": [62, 66, 76, 79, 90, 97, 105, 109, 112, 116, 117, 121, 127, 127, 128, 132, 135, 138, 143, 148, 150, 150, 152, 156, 158, 161, 163, 169, 173, 179, 184, 190, 199, 202, 205, 212, 215, 217, 232, 237, 242, 242, 251, 256, 257, 261, 263, 267, 284, 284, 290, 292, 297, 298, 300, 301, 303, 304, 312, 316, 318, 318, 320, 320, 328, 330, 337, 337, 343, 343, 347, 348, 351, 352, 362, 364, 364, 366, 370, 371, 375, 375, 381, 383, 385, 388, 394, 395, 396, 400, 403, 406, 428, 429, 440, 441, 449, 450, 452, 453, 462, 464, 466, 468, 514, 516, 526, 528, 542, 543, 553, 554, 564, 565, 570, 571, 587, 589, 599, 602], "q = (1, 0, 1/2)": [63, 66, 77, 78, 90, 98, 106, 108, 113, 114, 118, 120, 121, 129, 129, 132, 136, 141, 142, 147, 149, 150, 154, 155, 156, 163, 170, 171, 173, 173, 187, 188, 194, 199, 210, 212, 213, 221, 226, 237, 243, 247, 252, 254, 257, 259, 262, 266, 281, 285, 291, 295, 296, 298, 298, 300, 303, 304, 312, 314, 315, 319, 321, 321, 330, 332, 338, 339, 341, 345, 348, 348, 350, 351, 360, 362, 363, 366, 368, 371, 376, 378, 380, 384, 385, 388, 392, 394, 398, 398, 404, 407, 428, 428, 440, 442, 447, 448, 453, 454, 463, 464, 466, 469, 515, 517, 526, 528, 540, 542, 557, 557, 564, 565, 569, 570, 589, 590, 597, 600], "q = (1/2, 1/2, 1/2)": [64, 65, 77, 78, 93, 95, 106, 111, 114, 115, 116, 119, 121, 123, 128, 132, 137, 139, 142, 147, 150, 153, 154, 155, 159, 162, 165, 169, 175, 178, 183, 185, 199, 203, 209, 212, 216, 217, 233, 236, 237, 247, 250, 254, 257, 259, 265, 266, 282, 285, 292, 292, 296, 297, 298, 299, 304, 305, 315, 315, 317, 318, 320, 321, 328, 329, 337, 338, 342, 345, 347, 348, 350, 352, 362, 364, 365, 366, 369, 370, 376, 377, 383, 384, 387, 388, 393, 394, 395, 396, 403, 404, 428, 428, 440, 441, 449, 449, 451, 454, 462, 464, 466, 468, 515, 515, 527, 528, 541, 543, 556, 556, 562, 564, 571, 572, 588, 588, 600, 600], "q = (1, 0, 0)": [85, 88, 90, 90, 91, 101, 103, 103, 104, 106, 110, 112, 113, 115, 116, 126, 130, 132, 132, 135, 158, 159, 160, 163, 166, 172, 173, 178, 179, 181, 188, 190, 192, 196, 208, 219, 221, 223, 225, 229, 229, 237, 250, 255, 258, 263, 264, 266, 275, 280, 282, 284, 285, 287, 295, 299, 299, 307, 310, 310, 314, 318, 319, 322, 324, 329, 330, 338, 338, 339, 351, 351, 351, 359, 362, 363, 364, 364, 367, 373, 379, 379, 382, 384, 385, 387, 397, 400, 401, 413, 414, 415, 417, 421, 435, 438, 454, 454, 455, 460, 460, 461, 466, 470, 509, 509, 511, 547, 548, 549, 551, 556, 557, 558, 577, 580, 581, 599, 600, 604]}, "dispersion_cm-1": {"(ζ, 0, 0)": {"ζ = 0": [0, 0, 0, 98, 104, 105, 107, 110, 116, 118, 118, 119, 121, 122, 128, 138, 138, "…", 580, 583, 585, 586, 598], "ζ = 1/2*": [54, 54, 91, 95, 99, 101, 102, 104, 109, 112, 114, 116, 119, 123, 127, "…", 580, 582, 591, 598, 601], "ζ = 1": [85, 88, 89, 90, 91, 101, 103, 103, 104, 106, 110, 112, 113, 115, 116, "…", 579, 581, 599, 600, 604]}, "(0, ζ, 0)": {"ζ = 0": [0, 0, 0, 98, 104, 105, 107, 110, 116, 118, 118, 119, 121, 122, 128, 138, 138, "…", 580, 583, 585, 586, 600], "ζ = 1/2*": [53, 55, 90, 94, 97, 102, 102, 105, 111, 113, 114, 117, 118, 120, 130, "…", 579, 582, 592, 597, 603], "ζ = 1": [85, 88, 89, 90, 91, 101, 103, 103, 104, 106, 110, 112, 113, 115, 116, "…", 579, 581, 599, 600, 604]}, "(0, 0, ζ)": {"ζ = 0": [0, 0, 0, 98, 104, 105, 107, 110, 116, 118, 118, 119, 121, 122, 128, 138, 138, "…", 580, 582, 585, 586, 598], "ζ = 1/4*": [35, 39, 68, 89, 99, 102, 102, 107, 111, 116, 119, 122, 123, 127, 131, "…", 574, 586, 589, 591, 600], "ζ = 1/2": [62, 67, 74, 82, 93, 96, 103, 106, 107, 117, 119, 120, 127, 128, 131, "…", 570, 589, 590, 595, 602]}}, "density_of_states": {"bin_width_cm-1": 40, "percent_of_modes": [0, 2, 7, 11, 8, 6, 6, 11, 11, 12, 5, 7, 2, 5, 6, 1]}, "mean_frequency_cm-1": 312, "mean_frequency_by_element_cm-1": {"Gd": 147, "Y": 197, "O": 397}, "debye_temperature_of_the_mean_frequency_K": 598, "widest_gap_cm-1": 34, "branch_groups": [{"branches": 104, "range_cm-1": [0, 472], "kinetic_energy_percent": {"O": 55, "Y": 34, "Gd": 11}}, {"branches": 16, "range_cm-1": [506, 604], "kinetic_energy_percent": {"O": 95}}], "zero_point_energy_meV_per_atom": 58.0, "vibrational_free_energy_meV_per_atom": {"50 K": 58, "100 K": 56, "200 K": 47, "298 K": 30, "600 K": -61, "1000 K": -239}, "vibrational_entropy_J_per_K_mol_atoms": {"50 K": 1.1, "100 K": 4.6, "200 K": 13.2, "298 K": 20.6, "600 K": 36.2, "1000 K": 48.5}, "isochoric_heat_capacity_J_per_K_mol_atoms": {"50 K": 2.7, "100 K": 8.2, "200 K": 16.5, "298 K": 20.3, "600 K": 23.6, "1000 K": 24.4}, "isochoric_specific_heat_at_298_K_J_per_g_K": 0.39, "mean_on_site_force_constant_N_per_m": {"Gd": 250, "Y": 242, "O": 160}, "rms_displacement_along_one_axis_at_298_K_Å": {"Gd": 0.062, "Y": 0.063, "O": 0.075}, "rms_displacement_along_one_axis_at_0_K_Å": {"Gd": 0.03, "Y": 0.034, "O": 0.055}, "rms_displacement_by_axis_at_298_K_Å": {"Gd": {"a": 0.062, "b": 0.062, "c": 0.062}, "Y": {"a": 0.063, "b": 0.063, "c": 0.063}, "O": {"a": 0.075, "b": 0.075, "c": 0.075}}}, "structure": {"cell": {"a": 15.073, "b": 10.658, "c": 10.653, "beta": 134.97}, "sites": [["Gd", "2a", 0, 0, 0], ["Gd", "2a", 0, 0.4985, 0], ["Gd", "4c", 0.0322, 0.7174, 0.7814], ["Y", "2b", 0, 0.4344, 0.5], ["Y", "2b", 0, 0.9358, 0.5], ["Y", "4c", 0.0329, 0.2174, 0.2837], ["Y", "4c", 0.2478, 0.2166, 0.7483], ["Y", "4c", 0.2498, 0.218, 0.2498], ["Y", "4c", 0.2496, 0.4673, 0.9665], ["Y", "4c", 0.2496, 0.9673, 0.5318], ["O", "4c", 0.1084, 0.0876, 0.5098], ["O", "4c", 0.1103, 0.3457, 0.2104], ["O", "4c", 0.1109, 0.5866, 0.707], ["O", "4c", 0.1127, 0.8467, 0.0149], ["O", "4c", 0.1189, 0.3163, 0.7594], ["O", "4c", 0.1211, 0.1202, 0.9787], ["O", "4c", 0.121, 0.8177, 0.4821], ["O", "4c", 0.1232, 0.6188, 0.264], ["O", "4c", 0.1518, 0.3579, 0.5221], ["O", "4c", 0.1528, 0.0782, 0.2837], ["O", "4c", 0.1523, 0.8598, 0.7815], ["O", "4c", 0.1534, 0.5764, 0.0231]], "relaxed_in": "r²SCAN", "starting_structure": "a guess, made by putting other elements into another crystal's structure, and relaxing or resizing it with learned potentials"}, "ground_state": {"method": "r²SCAN", "program": "dft", "energy_above_hull_meV_per_atom": 1, "magnetic_order": "ferrimagnetic", "kind_of_order_is_decided_in_this_method": false}, "notes_on_the_results": {"notes": ["The zone's boundary is listed only where a wave doubles the cell. The softest mode there has 50% of its kinetic energy on Gd, 37% on Y and 13% on O, and moves the atoms mostly along a.", "The remaining notes are on the crystal's structure and ground state.", "The magnetic order is undecided, since the lowest states are too close to rank with confidence. Its opposed Gd moments are equal, as in an antiferromagnet, and it counts as ferrimagnetic only because no symmetry relates their sites."]}, "run_times": {"this_property": ["r²SCAN single point, 548 runs (spin-polarised): from 48 s (40 atoms, 32 k-points) to 4.7 min (80 atoms, 16 k-points) on 16 vCPUs, summing to 16 h.", "PBEsol single point, 2 runs (40 atoms, spin-polarised): 26 s (24 k-points) and 62 s (4×4×4 k-mesh) on 16 vCPUs (AMD EPYC).", "PBEsol relaxation (40 atoms, 24 k-points, spin-polarised, 6 steps): 54 s on 16 vCPUs (AMD EPYC).", "PBEsol single point with band energies, 2 runs (40 atoms, 4×4×4 k-mesh, spin-polarised): 1.7 min (bands at 30 k-points) and 2.3 min (bands at 69 k-points) on 16 vCPUs (AMD EPYC).", "PBEsol DFPT permittivity and Born charges with their ground state (40 atoms, 24 k-points, further k-points of its own for the field's response, spin-polarised): 2.4 min on 16 vCPUs (AMD EPYC).", "phonopy, phonon spectrum and thermal properties from given force constants (40 atoms): 13 s on 4 vCPUs (AMD EPYC).", "phonopy, phonon density of states from given force constants (40 atoms): 4 s on 4 vCPUs (AMD EPYC).", "phonopy, phonon dispersion from given force constants (40 atoms): 2 s on 4 vCPUs (AMD EPYC).", "Together these used 265 vCPU-hours."]}}